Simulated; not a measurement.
{"formula": "Ca2ZnSn", "space_group": "P2_1/m", "property": "plasma frequency and Fermi velocity", "method": {"name": "r²SCAN", "program": "The DFT code and BoltzTraP2 26.3.1", "known_error": "In our tests on 28 metals, its plasma frequencies missed the measured ones by 13% in the median and were mostly too high, most of all in the magnets Fe and FeSn, at 1.7 and 2.6 times the measured."}, "notes": ["BoltzTraP2 interpolated the bands from 668 irreducible k-points. The sums over the Fermi surface are at 300 K, without spin–orbit coupling. The plasma frequency is Drude's, unscreened. All electrons are taken to have one mean free path λ, which isn't calculated. Correlations that make electrons heavier are left out."], "caution": "Some of these results are doubtful; see the notes after them.", "values": {"plasma_frequency_eV": 0.54, "rms_fermi_velocity_1e5_m_per_s": 2.51, "resistivity_times_mean_free_path_1e-16_ohm_m2": 476, "lowest_plasma_frequency_eV": 0.3, "highest_plasma_frequency_eV": 0.71, "resistivity_times_mean_free_path_along_best_axis_1e-16_ohm_m2": 329, "resistivity_times_mean_free_path_along_worst_axis_1e-16_ohm_m2": null}, "structure": {"cell": {"a": 6.251, "b": 4.562, "c": 8.257, "beta": 109.35}, "sites": [["Ca", "2e", 0.2082, 0.25, 0.4185], ["Ca", "2e", 0.21, 0.25, 0.9356], ["Zn", "2e", 0.6428, 0.25, 0.7871], ["Sn", "2e", 0.6484, 0.25, 0.2867]], "relaxed_in": "r²SCAN", "starting_structure": "a guess, made by putting other elements into a known structure and scaling its cell"}, "ground_state": {"method": "r²SCAN", "program": "dft", "energy_above_hull_meV_per_atom": 47, "magnetic_order": "none"}, "notes_on_the_results": {"notes": ["The plasma frequency is 0.71 eV at 2° from the normal to the ab plane, 0.54 at 2° from a and 0.30 along b, with a root mean square of 0.54. On their own k-mesh, these sums have 0.050 states per eV and atom at the Fermi level.", "The resistivity times λ is 329 × 10⁻¹⁶ Ω m² at 9° from the normal to the ab plane, 427 at 9° from a and 1100 along b, with a harmonic mean of 476. A product of over 999 isn't given as a value, since it is only rough, and the k-mesh's noise can make it far too low.", "In this method it has few carriers, whose number rests on a slight overlap of the bands, so these figures are only rough.", "The remaining notes are on the crystal's structure and ground state.", "The ground state's bands, in r²SCAN, touch or overlap only slightly, and that functional can close a real gap."]}, "run_times": {"this_property": ["r²SCAN single point with band energies, 5 runs (8 atoms, 200 k-points): from 11 s (bands at 320 k-points) to 25 s (bands at 668 k-points) on 16 vCPUs (Intel Xeon), summing to 87 s.", "BoltzTraP2, band interpolation and Boltzmann transport, 3 runs (8 atoms, 4 bands): from 3 s (104 irreducible k-points) to 4 s (668 irreducible k-points) on 4 vCPUs (AMD EPYC), summing to 10 s.", "Together these used 24 vCPU-minutes."]}}